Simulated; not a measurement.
{"material": "P6₃mc PbI₂(0001) [4H polytype] on Cmc2₁ SrBi₂Ta₂O₉(100)", "family": "junctions of semiconductors and insulators", "design": {"substrate": "SrBi2Ta2O9", "film": "PbI2", "fit": 1}, "method": "One abrupt interface between two stoichiometric slabs in vacuum, at 0 K, with the film strained to the substrate. Indices are on the axes of each space group's standard setting. Each crystal was relaxed beforehand in r²SCAN+rVV10 in VASP. The learned potential PET-MAD ranked its faces and endings, and with D3 chose the arrangement, and but for magnetic metals and some other magnets set the film's thinning and inner displacements and each slab's far face, which DFT holds as they are. r²SCAN+rVV10 in our DFT code (PAW, 480 eV, dipole correction) relaxed up to 6 Å on each side of the interface, and the same atoms of each slab alone, for up to three pairs of endings. The values are those of the pair with the highest work of separation less the cost of its two cuts, which is the potential's less what the bare slabs gain in DFT. That pair's bare substrate is then looked up in a table, made once beforehand, of the slabs that this library's calculations relaxed for the same cut of that face. The lowest in the same cell and on the same k-mesh is taken, unless one on another mesh, or in a smaller cell that tiles this one, is clearly lower. Any with more paired anions is passed over. The table's slab is run as it stands, in this cell and on this k-mesh, and here it's 0.12 J/m² lower than the search's own. So the work of separation, the substrate's bare levels and the dipole are that slab's. The bare film is the search's own, and may not be its lowest. The film is then joined to that slab again, as it is wherever under 0.5 J/m² of work is left. On that build the new cell ends 0.09 J/m² below the first, so it's reported, and its positions from the learned potential are that placing's. The single points of both bare slabs are then that build's too, as are the bulk runs that line the slabs up. HSE06's edges are from an earlier build, and keep the places that they have there against the middle of r²SCAN+rVV10's gap. Band edges are those of the unstrained bulk crystals in HSE06, plus any spin–orbit shift, lined up by the atoms' potentials in each slab's middle, and followed to the interface along any field there. The spin–orbit shifts of SrBi₂Ta₂O₉ and PbI₂ are HSE06's own, on that build. They're how far the whole zone's edges move, against the mean potential, when the coupling is turned on.", "check_against_measurements": {"summary": "The valence offsets were compared with published measurements on 103 pairs, whatever face was measured, and the conduction offsets on 40, many of them derived from measured gaps. They were 0.91 and 0.93 eV off (root mean square). Half of the valence offsets were within 0.38 eV, but 19 missed by over 1 eV, and the worst by 3.9 eV. Sorted afterwards, those with a face that is said to be made neutral by a partly filled plane, or with a warning of a field, did no better than predicting no change, and those with a gap of over 6 eV were about 1.2 eV off. The work and the dipole are unchecked. About a fifth of the library was added after this comparison: most of its magnets, ordered alloys and semimetals, every crystal of over 24 atoms, and those with Pr, Nd or a noble gas.", "properties": {"valence offset": {"bar": "missed, with a mean error in a change of 0.92 eV, against a bar of 0.35 and 1.76 for predicting no change", "least_change_taken_as_resolved": "0.95 eV"}, "conduction offset": {"bar": "missed, with a mean error in a change of 0.70 eV, against a bar of 0.35 and 1.42 for predicting no change", "least_change_taken_as_resolved": "0.95 eV"}}}, "known_limit": "Our DFT code often warns that a k-mesh, which is shifted off Γ, lacks the crystal's symmetry. For 107 bulk crystals with that warning, the HSE06 gaps were within 0.1 eV of VASP's. Its effect on the slabs is untested.", "warnings": ["Only those faces of SrBi₂Ta₂O₉ that have small cells were tried, so it may have one of lower energy.", "Nothing tests how far the two crystals would react in time, or whether this interface could be grown. Other faces, endings or oxygen contents can give very different values."], "caution": "Some of these results are doubtful; see the notes after them.", "substrate": {"formula": "SrBi2Ta2O9", "space_group": "Cmc2_1", "lattice_lengths_A": [24.755, 5.533, 5.518], "face": "(100)", "cells_in_the_ending": 1, "outer_planes_before_relaxing": "O₂, Bi₂ at 1.3 Å, O₂ at 2.3 Å (the cut goes through a plane of O₄, and leaves it partly filled, with O₂)", "on_the_relaxed_bare_face": "each element's outermost atom lies at a depth of 0.0 Å for O, 0.3 Å for Bi, 4.2 Å for Ta and 6.4 Å for Sr", "hse06_gap_eV": 3.74, "r2scan_rvv10_gap_without_spin_orbit_coupling_eV": 2.91, "spin_orbit_coupling_included": true, "bare_ionisation_energy_eV": null, "bare_electron_affinity_eV": null}, "film": {"formula": "PbI2", "space_group": "P6_3mc", "lattice_lengths_A": [4.57, 4.57, 14.122], "face": "(0001)", "cells_in_the_ending": 1, "outer_planes_before_relaxing": "I, Pb at 1.9 Å", "on_the_relaxed_bare_face": "each element's outermost atom lies at a depth of 0.0 Å for I and 1.9 Å for Pb", "note": "The lattice lengths are the unstrained crystal's, and the bare levels the strained film's.", "hse06_gap_eV": 2.05, "r2scan_rvv10_gap_without_spin_orbit_coupling_eV": 2.59, "spin_orbit_coupling_included": true, "bare_ionisation_energy_eV": 6.46, "bare_electron_affinity_eV": 4.41}, "fit": "5 cells of PbI₂(0001) on 3 of SrBi₂Ta₂O₉(100), in 91.6 Å² and 228 atoms; the film is strained by +2.6% and −1.3% in the plane and −0.7% along its normal", "values": {"valence_offset_eV": null, "conduction_offset_eV": null, "work_of_separation_J_per_m2": null, "shortest_distance_across_A": 3.34, "interface_dipole_eV": null, "alignment": null}, "standard_errors": {"valence_offset_eV": null, "conduction_offset_eV": null, "work_of_separation_J_per_m2": null, "shortest_distance_across_A": 0.46, "interface_dipole_eV": null}, "definitions": {"valence_offset_eV": "The film's valence edge less the substrate's.", "conduction_offset_eV": "The film's conduction edge less the substrate's.", "work_of_separation_J_per_m2": "The energy to part the interface into two relaxed slabs, with the film still strained.", "shortest_distance_across_A": "The shortest distance between an atom of the substrate and one of the film.", "interface_dipole_eV": "How far joining raises the film's levels against the substrate's, from where a common vacuum level puts them.", "standard_errors": "Rough allowances for tied endings or joined cells, a field in a slab, charge in r²SCAN's bands or a semimetal's gap on the k-mesh. They aren't statistical, and leave out the method's own error."}, "search": ["SrBi₂Ta₂O₉ ends, before relaxing and in one cell of its face, in O₂, Bi₂ at 1.3 Å, O₂ at 2.3 Å (the cut goes through a plane of O₄, and leaves it partly filled, with O₂)", "PbI₂ ends, before relaxing and in one cell of its face, in I, Pb at 1.9 Å", "this PbI₂ is the 4H polytype, with four planes of anions to a repeat"], "other_endings": [], "bonding": "shortest distance across 3.34 Å (I–O, the film's atom first); contacts within 1.17 times their covalent radii and 0.7 Å of both atoms' shortest: none", "structure": {"cell_A": [[5.518, 5.533, 0.0], [-11.036, 5.533, 0.0], [0.0, 0.0, 67.2]], "symbols": "O O Bi Bi O O Ta Ta O O O O Sr Sr O O O O O O Ta Ta O O Bi Bi O O O O Bi Bi O O Ta Ta O O O O Sr Sr O O O O Ta Ta O O O O Bi Bi O O O O Bi Bi O O Ta Ta O O O O Sr Sr O O O O O O Ta Ta O O Bi Bi O O O O Bi Bi O O Ta Ta O O O O Sr Sr O O O O Ta Ta O O O O Bi Bi O O O O Bi Bi O O Ta Ta O O O O Sr Sr O O O O O O Ta Ta O O Bi Bi O O O O Bi Bi O O Ta Ta O O O O Sr Sr O O O O Ta Ta O O O O Bi Bi O O I Pb I I Pb I I Pb I I Pb I I Pb I I Pb I I Pb I I Pb I I Pb I I Pb I I Pb I I Pb I I Pb I I Pb I I Pb I I Pb I I Pb I I Pb I I Pb I I Pb I", "substrate_atoms": 168, "positions_from_the_learned_potential_A": [[-4.12, 5.88, 7.25], [-6.88, 5.21, 7.25], [-0.22, 6.48, 8.35], [-8.5, 4.6, 8.34], [-2.65, 6.31, 9.66], [-5.4, 10.29, 9.66], [-2.68, 6.89, 11.46], [-5.44, 9.71, 11.46], [-1.22, 8.24, 11.39], [-3.99, 8.35, 11.4], [-4.07, 5.57, 11.92], [-6.83, 5.49, 11.92], [-8.24, 4.14, 13.53], [-5.48, 6.92, 13.53], [-5.39, 9.46, 13.53], [-2.63, 7.14, 13.53], [-6.87, 5.45, 15.25], [-4.11, 5.62, 15.25], [-3.91, 8.42, 15.63], [-1.15, 8.18, 15.63], [-5.44, 9.69, 15.63], [-2.69, 6.91, 15.63], [-5.37, 10.03, 17.48], [-2.61, 6.57, 17.48], [-8.49, 4.32, 18.48], [-0.21, 6.75, 18.48], [-4.22, 8.35, 19.69], [-1.46, 8.25, 19.69], [-6.98, 5.48, 19.75], [-4.22, 5.59, 19.75], [-5.73, 3.98, 20.97], [-2.97, 7.08, 20.97], [-2.61, 9.33, 21.96], [-5.37, 7.27, 21.96], [-8.2, 4.14, 23.81], [-5.44, 6.93, 23.81], [-6.67, 5.42, 23.81], [-3.91, 5.65, 23.81], [-4.11, 8.38, 24.2], [-1.35, 8.22, 24.2], [-2.73, 6.91, 25.91], [-5.48, 9.69, 25.91], [-5.39, 6.69, 25.91], [-8.15, 4.38, 25.91], [-1.29, 8.24, 27.66], [-4.06, 8.34, 27.6], [-5.45, 6.94, 28.0], [-8.21, 4.16, 28.03], [-3.99, 5.59, 28.01], [-6.73, 5.47, 27.99], [-5.49, 7.4, 29.83], [-2.61, 9.25, 29.86], [-2.81, 7.32, 30.93], [-5.25, 3.61, 30.84], [-1.07, 7.99, 32.02], [-4.14, 8.16, 32.24], [-9.64, 5.88, 7.25], [4.15, 5.21, 7.25], [-5.74, 6.48, 8.35], [2.54, 4.6, 8.34], [-8.16, 6.31, 9.66], [0.11, 4.76, 9.66], [-8.2, 6.89, 11.46], [0.07, 4.18, 11.46], [-6.74, 8.24, 11.39], [1.53, 2.82, 11.4], [-9.59, 5.57, 11.92], [4.2, 5.49, 11.92], [2.79, 4.14, 13.53], [0.03, 1.39, 13.53], [0.13, 3.92, 13.53], [-8.15, 7.14, 13.53], [4.17, 5.45, 15.25], [-9.63, 5.62, 15.25], [1.6, 2.88, 15.63], [-6.67, 8.18, 15.63], [0.07, 4.16, 15.63], [-8.2, 6.91, 15.63], [0.15, 4.5, 17.48], [-8.12, 6.57, 17.48], [2.55, 4.32, 18.48], [-5.73, 6.75, 18.48], [1.3, 2.82, 19.69], [-6.98, 8.25, 19.69], [4.06, 5.48, 19.75], [-9.74, 5.59, 19.75], [-5.73, 9.52, 20.97], [-8.49, 7.08, 20.97], [2.91, 3.8, 21.96], [0.15, 1.73, 21.96], [2.83, 4.14, 23.81], [0.07, 1.39, 23.81], [4.36, 5.42, 23.81], [-9.43, 5.65, 23.81], [1.41, 2.85, 24.2], [-6.87, 8.22, 24.2], [-8.24, 6.91, 25.91], [0.03, 4.16, 25.91], [0.13, 1.16, 25.91], [2.89, 4.38, 25.91], [-6.83, 8.25, 27.54], [1.44, 2.8, 27.62], [0.06, 1.42, 28.08], [2.85, 4.14, 27.96], [-9.51, 5.59, 28.06], [4.29, 5.47, 27.98], [-0.06, 1.82, 29.87], [2.91, 3.75, 29.81], [2.1, 2.44, 31.24], [-5.64, 9.13, 31.15], [-7.19, 8.48, 32.32], [0.76, 3.93, 31.79], [1.39, 5.88, 7.25], [-1.36, 5.21, 7.25], [-0.22, 0.95, 8.35], [-2.98, 4.6, 8.34], [2.87, 6.31, 9.66], [-5.4, 4.76, 9.66], [-2.68, 1.35, 11.46], [-5.44, 4.18, 11.46], [-1.22, 2.71, 11.39], [-3.99, 2.82, 11.4], [1.44, 5.57, 11.92], [-1.31, 5.49, 11.92], [-2.73, 4.14, 13.53], [0.03, 6.92, 13.53], [-5.39, 3.92, 13.53], [-2.63, 1.61, 13.53], [-1.35, 5.45, 15.25], [1.41, 5.62, 15.25], [-3.91, 2.88, 15.63], [-1.15, 2.65, 15.63], [-5.44, 4.16, 15.63], [-2.69, 1.37, 15.63], [-5.37, 4.5, 17.48], [2.91, 6.57, 17.48], [-2.97, 4.32, 18.48], [-0.21, 1.22, 18.48], [-4.22, 2.82, 19.69], [-1.46, 2.71, 19.69], [-1.46, 5.48, 19.75], [1.3, 5.59, 19.75], [-0.21, 3.98, 20.97], [-2.97, 1.55, 20.97], [-2.61, 3.8, 21.96], [0.15, 7.27, 21.96], [-2.69, 4.14, 23.81], [0.07, 6.93, 23.81], [-1.15, 5.42, 23.81], [1.6, 5.65, 23.81], [-4.11, 2.85, 24.2], [-1.35, 2.68, 24.2], [-2.73, 1.37, 25.91], [-5.48, 4.16, 25.91], [0.13, 6.69, 25.91], [-2.63, 4.38, 25.91], [-1.34, 2.74, 27.56], [-4.1, 2.82, 27.62], [0.1, 6.9, 27.95], [-2.67, 4.14, 27.95], [1.53, 5.57, 27.91], [-1.23, 5.49, 27.98], [0.29, 7.11, 29.92], [-2.65, 3.82, 29.81], [-1.69, 3.18, 31.56], [0.34, 6.07, 32.06], [-1.59, 5.28, 31.98], [-3.8, 2.95, 32.14], [3.83, 5.01, 59.95], [1.28, 5.78, 58.09], [2.04, 3.23, 56.23], [1.24, 5.74, 52.9], [3.8, 4.98, 51.04], [1.94, 3.11, 49.17], [3.79, 4.97, 45.88], [1.23, 5.73, 44.02], [2.0, 3.18, 42.16], [1.2, 5.69, 38.85], [3.75, 4.92, 36.99], [1.88, 3.04, 35.12], [-5.0, 2.8, 59.95], [-2.03, 9.1, 58.09], [-1.27, 6.55, 56.23], [-2.07, 9.06, 52.9], [-5.03, 2.76, 51.04], [-1.37, 6.43, 49.17], [-5.04, 2.76, 45.88], [-2.08, 9.05, 44.02], [-1.31, 6.5, 42.16], [-2.11, 9.01, 38.85], [-5.08, 2.7, 36.99], [-1.43, 6.36, 35.12], [-0.58, 3.9, 59.95], [-3.13, 4.67, 58.09], [-2.38, 2.12, 56.23], [-3.17, 4.63, 52.9], [-0.61, 3.87, 51.04], [-2.48, 2.0, 49.17], [-0.62, 3.86, 45.88], [-3.18, 4.62, 44.02], [-2.42, 2.07, 42.16], [-3.21, 4.58, 38.85], [-0.67, 3.81, 36.99], [-2.53, 1.94, 35.12], [-8.31, 6.12, 59.95], [0.18, 1.35, 58.09], [-4.58, 9.87, 56.23], [0.14, 1.31, 52.9], [-8.34, 6.08, 51.04], [-4.68, 9.75, 49.17], [-8.35, 6.08, 45.88], [0.13, 1.3, 44.02], [-4.63, 9.82, 42.16], [0.1, 1.26, 38.85], [-8.39, 6.02, 36.99], [-4.74, 9.68, 35.12], [-3.9, 7.22, 59.95], [-6.45, 7.99, 58.09], [-5.69, 5.44, 56.23], [-6.48, 7.95, 52.9], [-3.92, 7.19, 51.04], [-5.79, 5.32, 49.17], [-3.94, 7.18, 45.88], [-6.49, 7.94, 44.02], [-5.73, 5.39, 42.16], [-6.52, 7.9, 38.85], [-3.98, 7.13, 36.99], [-5.84, 5.26, 35.12]], "relaxed_positions_A": [[-4.12, 5.88, 7.25], [-6.88, 5.21, 7.25], [-0.22, 6.48, 8.35], [-8.5, 4.6, 8.34], [-2.65, 6.31, 9.66], [-5.4, 10.29, 9.66], [-2.68, 6.89, 11.46], [-5.44, 9.71, 11.46], [-1.22, 8.24, 11.39], [-3.99, 8.35, 11.4], [-4.07, 5.57, 11.92], [-6.83, 5.49, 11.92], [-8.24, 4.14, 13.53], [-5.48, 6.92, 13.53], [-5.39, 9.46, 13.53], [-2.63, 7.14, 13.53], [-6.87, 5.45, 15.25], [-4.11, 5.62, 15.25], [-3.91, 8.42, 15.63], [-1.15, 8.18, 15.63], [-5.44, 9.69, 15.63], [-2.69, 6.91, 15.63], [-5.37, 10.03, 17.48], [-2.61, 6.57, 17.48], [-8.49, 4.32, 18.48], [-0.21, 6.75, 18.48], [-4.22, 8.35, 19.69], [-1.46, 8.25, 19.69], [-6.98, 5.48, 19.75], [-4.22, 5.59, 19.75], [-5.73, 3.98, 20.97], [-2.97, 7.08, 20.97], [-2.61, 9.33, 21.96], [-5.37, 7.27, 21.96], [-8.2, 4.14, 23.81], [-5.44, 6.93, 23.81], [-6.67, 5.42, 23.81], [-3.91, 5.65, 23.81], [-4.11, 8.38, 24.2], [-1.35, 8.22, 24.2], [-2.73, 6.91, 25.91], [-5.48, 9.69, 25.91], [-5.39, 6.69, 25.91], [-8.15, 4.38, 25.91], [-1.29, 8.24, 27.67], [-4.07, 8.34, 27.6], [-5.45, 6.94, 27.99], [-8.21, 4.16, 28.03], [-3.98, 5.6, 28.0], [-6.72, 5.47, 27.99], [-5.49, 7.39, 29.84], [-2.62, 9.26, 29.86], [-2.8, 7.3, 30.9], [-5.27, 3.63, 30.82], [-1.09, 8.01, 32.01], [-4.15, 8.11, 32.24], [-9.64, 5.88, 7.25], [4.15, 5.21, 7.25], [-5.74, 6.48, 8.35], [2.54, 4.6, 8.34], [-8.16, 6.31, 9.66], [0.11, 4.76, 9.66], [-8.2, 6.89, 11.46], [0.07, 4.18, 11.46], [-6.74, 8.24, 11.39], [1.53, 2.82, 11.4], [-9.59, 5.57, 11.92], [4.2, 5.49, 11.92], [2.79, 4.14, 13.53], [0.03, 1.39, 13.53], [0.13, 3.92, 13.53], [-8.15, 7.14, 13.53], [4.17, 5.45, 15.25], [-9.63, 5.62, 15.25], [1.6, 2.88, 15.63], [-6.67, 8.18, 15.63], [0.07, 4.16, 15.63], [-8.2, 6.91, 15.63], [0.15, 4.5, 17.48], [-8.12, 6.57, 17.48], [2.55, 4.32, 18.48], [-5.73, 6.75, 18.48], [1.3, 2.82, 19.69], [-6.98, 8.25, 19.69], [4.06, 5.48, 19.75], [-9.74, 5.59, 19.75], [-5.73, 9.52, 20.97], [-8.49, 7.08, 20.97], [2.91, 3.8, 21.96], [0.15, 1.73, 21.96], [2.83, 4.14, 23.81], [0.07, 1.39, 23.81], [4.36, 5.42, 23.81], [-9.43, 5.65, 23.81], [1.41, 2.85, 24.2], [-6.87, 8.22, 24.2], [-8.24, 6.91, 25.91], [0.03, 4.16, 25.91], [0.13, 1.16, 25.91], [2.89, 4.38, 25.91], [-6.84, 8.25, 27.54], [1.43, 2.81, 27.62], [0.06, 1.42, 28.08], [2.85, 4.14, 27.97], [-9.5, 5.6, 28.05], [4.3, 5.46, 27.99], [-0.02, 1.82, 29.87], [2.91, 3.72, 29.82], [2.06, 2.46, 31.26], [-5.64, 9.11, 31.15], [-7.18, 8.47, 32.33], [0.73, 3.97, 31.78], [1.39, 5.88, 7.25], [-1.36, 5.21, 7.25], [-0.22, 0.95, 8.35], [-2.98, 4.6, 8.34], [2.87, 6.31, 9.66], [-5.4, 4.76, 9.66], [-2.68, 1.35, 11.46], [-5.44, 4.18, 11.46], [-1.22, 2.71, 11.39], [-3.99, 2.82, 11.4], [1.44, 5.57, 11.92], [-1.31, 5.49, 11.92], [-2.73, 4.14, 13.53], [0.03, 6.92, 13.53], [-5.39, 3.92, 13.53], [-2.63, 1.61, 13.53], [-1.35, 5.45, 15.25], [1.41, 5.62, 15.25], [-3.91, 2.88, 15.63], [-1.15, 2.65, 15.63], [-5.44, 4.16, 15.63], [-2.69, 1.37, 15.63], [-5.37, 4.5, 17.48], [2.91, 6.57, 17.48], [-2.97, 4.32, 18.48], [-0.21, 1.22, 18.48], [-4.22, 2.82, 19.69], [-1.46, 2.71, 19.69], [-1.46, 5.48, 19.75], [1.3, 5.59, 19.75], [-0.21, 3.98, 20.97], [-2.97, 1.55, 20.97], [-2.61, 3.8, 21.96], [0.15, 7.27, 21.96], [-2.69, 4.14, 23.81], [0.07, 6.93, 23.81], [-1.15, 5.42, 23.81], [1.6, 5.65, 23.81], [-4.11, 2.85, 24.2], [-1.35, 2.68, 24.2], [-2.73, 1.37, 25.91], [-5.48, 4.16, 25.91], [0.13, 6.69, 25.91], [-2.63, 4.38, 25.91], [-1.34, 2.73, 27.57], [-4.1, 2.83, 27.61], [0.1, 6.9, 27.96], [-2.67, 4.14, 27.95], [1.54, 5.58, 27.92], [-1.22, 5.48, 27.98], [0.28, 7.15, 29.92], [-2.7, 3.81, 29.81], [-1.72, 3.21, 31.57], [0.32, 6.1, 32.11], [-1.62, 5.3, 31.93], [-3.84, 3.0, 32.16], [3.83, 5.01, 59.91], [1.28, 5.78, 58.04], [2.04, 3.23, 56.18], [1.24, 5.74, 52.86], [3.8, 4.97, 50.99], [1.94, 3.1, 49.12], [3.79, 4.97, 45.84], [1.23, 5.73, 43.97], [1.99, 3.17, 42.11], [1.21, 5.75, 38.84], [3.79, 4.93, 36.99], [1.84, 3.08, 35.15], [-5.0, 2.79, 59.91], [-2.03, 9.1, 58.04], [-1.27, 6.55, 56.18], [-2.07, 9.06, 52.86], [-5.03, 2.76, 50.99], [-1.37, 6.42, 49.12], [-5.04, 2.75, 45.84], [-2.08, 9.05, 43.97], [-1.32, 6.49, 42.11], [-2.12, 9.0, 38.77], [-5.08, 2.77, 36.95], [-1.37, 6.33, 35.18], [-0.59, 3.9, 59.91], [-3.14, 4.67, 58.04], [-2.38, 2.12, 56.18], [-3.17, 4.63, 52.86], [-0.62, 3.87, 50.99], [-2.48, 2.0, 49.12], [-0.63, 3.86, 45.84], [-3.18, 4.62, 43.97], [-2.42, 2.07, 42.11], [-3.26, 4.66, 38.82], [-0.62, 3.81, 37.08], [-2.47, 1.92, 35.13], [-8.31, 6.11, 59.91], [0.17, 1.35, 58.04], [-4.58, 9.86, 56.18], [0.14, 1.31, 52.86], [-8.34, 6.08, 50.99], [-4.68, 9.74, 49.12], [-8.35, 6.07, 45.84], [0.13, 1.3, 43.97], [-4.63, 9.81, 42.11], [0.15, 1.22, 38.86], [-8.39, 6.01, 36.91], [-4.78, 9.76, 35.07], [-3.9, 7.22, 59.91], [-6.45, 7.99, 58.04], [-5.69, 5.44, 56.18], [-6.48, 7.95, 52.86], [-3.93, 7.19, 50.99], [-5.79, 5.32, 49.12], [-3.94, 7.18, 45.84], [-6.49, 7.94, 43.97], [-5.73, 5.38, 42.11], [-6.49, 7.87, 38.81], [-4.04, 7.15, 36.88], [-5.85, 5.26, 35.01]], "largest_force_eV_per_A": 0.021}, "notes_on_the_results": {"warnings": ["SrBi₂Ta₂O₉'s bare levels, and so the dipole, are those of its partly filled plane, and may be far from a real surface's. So may the line-up, where the crystals hardly bond.", "The joined cell has rearranged, moving an atom of O in SrBi₂Ta₂O₉ by 2.6 Å, and another search could end elsewhere.", "Alone, the slab of SrBi₂Ta₂O₉ has rearranged, moving an atom of O by 2.6 Å, much as in the joined cell. Its bare levels are that slab's, and the work is measured against it.", "The two joined cells are within 0.1 J/m² of each other, so either may form. The standard errors allow half of the differences between their values.", "The comparison with measurements had each search's own bare slabs and joined cell, so it doesn't test a work that is found this way.", "The comparison with measurements had no search of the whole zone, and took every spin–orbit shift from r²SCAN, so it doesn't test how the edges of SrBi₂Ta₂O₉ and PbI₂ are found here."], "why_null": "Values of bare_ionisation_energy_eV, bare_electron_affinity_eV, valence_offset_eV, conduction_offset_eV, work_of_separation_J_per_m2, interface_dipole_eV and alignment that aren't known to be sound are left out."}, "run_times": ["structure search with the learned potential PET-MAD and D3 (228 atoms): 1,161 s on 16 vCPUs (AMD EPYC).", "r²SCAN+rVV10 potentials and edges of a bulk crystal in our DFT code, 2 runs (6 to 28 atoms): 5 to 16 s each on 16 vCPUs (AMD EPYC).", "HSE06 band edges of a bulk crystal in our DFT code (28 atoms): 33 s on 60 vCPUs (AMD EPYC).", "HSE06 band edges of a bulk crystal in our DFT code (6 atoms): 16 s on 16 vCPUs (AMD EPYC).", "r²SCAN+rVV10 relaxation of a slab in our DFT code, 3 runs (60 to 228 atoms): 32 to 1,528 s each on 16 vCPUs (AMD EPYC).", "r²SCAN+rVV10 single point of a slab in our DFT code (228 atoms): 220 s on 60 vCPUs (AMD EPYC).", "r²SCAN+rVV10 single point of a slab in our DFT code, 2 runs (60 to 168 atoms): 30 to 206 s each on 16 vCPUs (AMD EPYC).", "r²SCAN+rVV10 single point of the table's slab in our DFT code (168 atoms): 195 s on 16 vCPUs (AMD EPYC).", "r²SCAN+rVV10 single point of a slab in our DFT code, 2 runs (228 atoms): 396 to 592 s each on 32 vCPUs (Intel Xeon).", "r²SCAN+rVV10 single point of a slab in our DFT code (168 atoms): 309 s on 16 vCPUs (Intel Xeon).", "r²SCAN+rVV10 single point of a slab in our DFT code (60 atoms): 66 s on 8 vCPUs (AMD EPYC).", "potentials and band edges of a bulk crystal in our DFT code, in r²SCAN+rVV10, 2 runs (6 to 28 atoms): 9 to 16 s each on 16 vCPUs (AMD EPYC, Intel Xeon).", "search of a film's placings with the learned potential PET-MAD and D3 (228 atoms): 137 s on 16 vCPUs (Intel Xeon).", "r²SCAN+rVV10 relaxation of a slab in our DFT code (228 atoms): 768 s on 32 vCPUs (Intel Xeon).", "HSE06 band edges of SrBi₂Ta₂O₉, at listed points and over the zone, in our DFT code (28 atoms): 77 s on 16 vCPUs (AMD EPYC).", "HSE06 band edges of SrBi₂Ta₂O₉ over the zone, without and with spin–orbit coupling, each started from r²SCAN, in our DFT code (28 atoms): 733 s on 16 vCPUs (Intel Xeon).", "HSE06 band edges of PbI₂, at listed points and over the zone, in our DFT code (6 atoms): 19 s on 16 vCPUs (Intel Xeon).", "HSE06 band edges of PbI₂ over the zone, without and with spin–orbit coupling, each started from r²SCAN, in our DFT code (6 atoms): 486 s on 16 vCPUs (Intel Xeon)."]}